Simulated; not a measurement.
{"title": "Ordered monolayers of R–COOH (R = octyl) on bare rutile SnO₂(110)", "method": "Plane-wave PAW DFT in VASP 6.6.1, at 0 K with no vibrations. rev-vdW-DF2 relaxed the structures, and r²SCAN+rVV10, optB88-vdW and BEEF-vdW are single points on those. The three vdW-DFs use VASP's recommended PAW datasets at 500 eV, and r²SCAN+rVV10 harder ones at 600 eV. The single points have real-space projectors, a dipole correction and on a metal a finer mesh of k-points than the relaxations. Smearing is Gaussian, of 0.15 eV on a metal and otherwise 0.03, and energies are extrapolated to none. At each density, rigid molecules with extended chains were packed from random starts, the learned potential PET-MAD-S with D3 relaxed and varied the best of those, and DFT relaxed the lowest few. The free molecule is the lowest of up to four conformers, with its chain extended. A second search on the potential began from the lowest arrangements of the heads and their protons that it had found with ethyl tails.", "known_errors": "This kind of calculation missed our marks against measured monolayers, each of which was compared at its measured density, or else at the one with the lowest energy per molecule. For 33 layers the change of work function was off by 0.5 to 0.6 eV (69 to 87%, by the functional), mostly too negative, which is about as poor as guessing one value. Only 8 of those were measured from a clean face, and there rev-vdW-DF2 was off by 0.4 eV (56%). The tilts of 22 were off by 23° (109%), mostly too large. The thicknesses of 13 were off by 18%, and the densities of 18 by 19%, both mostly too small. The energies are unchecked. A second, harder search of 55 random layers found a packing over 0.1 eV lower for 3 of them, by up to 0.3 eV (16%). It moved their changes of work function, which depend strongly on the packing, by about 0.14 eV (12%) on average, and by up to 1.6 eV. Finer k-points moved 16 layers' energies by at most 0.02 eV (0.3% on average). The layer is a perfect crystal with at most three molecules in its cell, on a flat face. So small a cell can space the heads unevenly, which overstates a layer's crowding. A real layer has disordered chains, domains and pinholes, and may rebuild the face, as thiolates do on Cu, Ag and Au by binding adatoms. The search started from the stated form of the head, with acidic protons free to move, so another form may be lower. No barrier to forming the layer, or to its falling apart, was calculated. The energies leave out the entropy that a gas loses on binding, and any solvent, so they don't by themselves say which density forms. ", "face": {"name": "bare rutile SnO₂(110)", "made": "The slab was cut from the bulk crystal, with 4 trilayers, of which the lowest 2 are held. Its back is bare and relaxed. It keeps the lattice constants of r²SCAN+rVV10, and was relaxed again in each layer's own cell.", "caveat": "Binding on this face changes with the number of layers. On the bare slab, split water is bound about 0.1 eV (6%) more weakly than with five or six."}, "molecule": {"formula": "C₉H₁₈O₂", "smiles": "OC(=O)CCCCCCCC", "R": "octyl"}, "equation": "R–COOH → RCOO* + H*", "notation": "* marks what is on the face, and a negative energy is downhill from the clean face and the gas. The H* is on one of the face's anions. A tilt is from the face's normal, and the thickness runs from the clean face's highest atom to each molecule's highest, both other than H, and is averaged over the cell's molecules. The change of work function is that of the vacuum level over the face, against that under the slab. It leaves out band bending.", "layers": [{"molecules_per_nm²": 4.66, "area_per_molecule_Å²": 21.5, "molecules_in_the_cell": 2, "k_points": "3×3", "energy_of_the_equation_per_molecule_eV": {"rev-vdW-DF2": -2.39, "r²SCAN+rVV10": -2.65, "optB88-vdW": -2.77, "BEEF-vdW": -1.96}, "energy_per_area_in_rev-vdW-DF2_eV_per_nm²": -11.1, "change_of_work_function_eV": {"rev-vdW-DF2": -2.17, "r²SCAN+rVV10": -2.24, "optB88-vdW": -2.16, "BEEF-vdW": -2.11}, "tilt_of_each_tail_degrees": [40, 38], "thickness_Å": 10.0, "gauche_bonds_within_the_cell's_tails": 0, "each_molecule's_bonds_to_the_face_Å": ["none", "O–Sn 2.16, O–Sn 2.17"], "packings_relaxed_with_the_potential": 480, "DFT's_other_packings_above_it_eV_per_molecule": [0.03, 0.35], "notes_on_the_results": {"doubts": ["Not every molecule has a bond to the face, going by distances.", "Protons moved as it relaxed. In each cell the molecules have given 1 to the face, where by the equation they give 2. The values are of the relaxed structure."]}}, {"molecules_per_nm²": 3.11, "area_per_molecule_Å²": 32.2, "molecules_in_the_cell": 2, "k_points": "2×3", "energy_of_the_equation_per_molecule_eV": {"rev-vdW-DF2": -2.89, "r²SCAN+rVV10": -3.2, "optB88-vdW": -3.25, "BEEF-vdW": -2.57}, "energy_per_area_in_rev-vdW-DF2_eV_per_nm²": -9.0, "change_of_work_function_eV": {"rev-vdW-DF2": -1.77, "r²SCAN+rVV10": -1.82, "optB88-vdW": -1.77, "BEEF-vdW": -1.7}, "tilt_of_each_tail_degrees": [53, 59], "thickness_Å": 7.5, "gauche_bonds_within_the_cell's_tails": 0, "each_molecule's_bonds_to_the_face_Å": ["O–Sn 2.15, O–Sn 2.17", "O–Sn 2.13"], "packings_relaxed_with_the_potential": 480, "DFT's_other_packings_above_it_eV_per_molecule": [0.01, 0.08]}, {"molecules_per_nm²": 2.33, "area_per_molecule_Å²": 42.9, "molecules_in_the_cell": 1, "k_points": "3×3", "energy_of_the_equation_per_molecule_eV": {"rev-vdW-DF2": -3.03, "r²SCAN+rVV10": -3.44, "optB88-vdW": -3.37, "BEEF-vdW": -2.69}, "energy_per_area_in_rev-vdW-DF2_eV_per_nm²": -7.1, "change_of_work_function_eV": {"rev-vdW-DF2": -1.94, "r²SCAN+rVV10": -2.02, "optB88-vdW": -1.94, "BEEF-vdW": -1.89}, "tilt_of_each_tail_degrees": [67], "thickness_Å": 6.3, "gauche_bonds_within_the_cell's_tails": 0, "each_molecule's_bonds_to_the_face_Å": ["O–Sn 2.15, O–Sn 2.20"], "packings_relaxed_with_the_potential": 238, "DFT's_other_packings_above_it_eV_per_molecule": [0.01, 0.04]}], "between_the_densities": {"molecules_per_nm²_with_the_lowest_energy_per_molecule": {"rev-vdW-DF2": 2.33, "r²SCAN+rVV10": 2.33, "optB88-vdW": 2.33, "BEEF-vdW": 2.33}, "one_density_is_within_0.05_eV_of_the_lowest_in_every_method": true, "energy_of_each_added_molecule_eV": {"from 2.33 to 3.11 per nm²": {"rev-vdW-DF2": -2.5, "r²SCAN+rVV10": -2.5, "optB88-vdW": -2.9, "BEEF-vdW": -2.2}, "from 3.11 to 4.66 per nm²": {"rev-vdW-DF2": -1.4, "r²SCAN+rVV10": -1.5, "optB88-vdW": -1.8, "BEEF-vdW": -0.7}}, "note": "An added molecule's energy is a small difference between two layers, which magnifies their errors several times."}, "structure_of_one_layer": {"molecules_per_nm²": 3.11, "cell_Å": [[-9.087, 1.833, 0.0], [1.224, -7.332, 0.0], [0.0, 0.0, 42.0]], "atoms_Å": ["O -4.55 0.92 1.00 held", "Sn -2.62 -1.83 2.57 held", "Sn -2.01 -5.50 2.16 held", "O -2.03 0.10 2.29 held", "O -3.22 -3.77 2.29 held", "O -4.55 0.92 3.62 held", "O -2.62 -1.83 4.56 held", "Sn -4.55 0.92 5.63 held", "Sn -3.93 -2.75 5.90 held", "O -2.76 -4.42 5.74 held", "O -1.26 -6.58 5.75 held", "O -2.62 -1.83 7.17 held", "O -4.56 0.93 7.77", "Sn -2.64 -1.82 9.24", "Sn -2.02 -5.49 9.10", "O -2.06 0.16 9.15", "O -3.20 -3.81 9.20", "O -4.54 0.89 10.44", "O -0.04 0.03 11.34", "Sn -4.54 0.95 12.52", "Sn -3.92 -2.68 12.69", "O -2.81 -4.39 12.39", "O -1.26 -6.54 12.49", "O -2.61 -1.83 13.95", "O -0.70 -4.58 1.00 held", "Sn -0.00 -0.00 2.57 held", "Sn 0.61 -3.67 2.16 held", "O -7.27 -3.56 2.29 held", "O -0.60 -1.94 2.29 held", "O -0.70 -4.58 3.62 held", "O -0.00 0.00 4.56 held", "Sn -0.70 -4.58 5.63 held", "Sn -1.31 -0.92 5.90 held", "O -0.14 -2.59 5.74 held", "O -7.72 -2.91 5.75 held", "O -0.00 -0.00 7.17 held", "O -0.71 -4.56 7.77", "Sn -0.02 0.01 9.26", "Sn 0.60 -3.65 9.09", "O -7.31 -3.51 9.19", "O -0.57 -1.97 9.21", "O -0.68 -4.59 10.43", "O -5.30 -3.54 11.34", "Sn -0.76 -4.55 12.50", "Sn -1.38 -0.93 12.65", "O -0.16 -2.59 12.50", "O -7.78 -2.88 12.75", "O 0.04 -0.05 14.02", "O -7.17 -0.92 1.00 held", "Sn -5.24 -3.67 2.57 held", "Sn -5.86 -0.00 2.16 held", "O -4.65 -1.73 2.29 held", "O -5.84 -5.60 2.29 held", "O -7.17 -0.92 3.62 held", "O -5.24 -3.67 4.56 held", "Sn -7.17 -0.92 5.63 held", "Sn -6.56 -4.58 5.90 held", "O -6.61 1.08 5.74 held", "O -5.10 -1.08 5.75 held", "O -5.24 -3.67 7.17 held", "O -7.18 -0.89 7.78", "Sn -5.25 -3.65 9.26", "Sn -5.86 0.01 9.10", "O -4.69 -1.68 9.14", "O -5.82 -5.64 9.24", "O -7.15 -0.93 10.46", "O -2.69 -1.77 11.26", "Sn -7.19 -0.89 12.53", "Sn -6.57 -4.54 12.62", "O -6.60 1.12 12.57", "O -5.15 -1.01 12.74", "O -5.27 -3.66 14.00", "O -3.03 -6.03 14.64", "C -2.12 -5.30 15.19", "O -1.12 -4.74 14.61", "C -2.26 -5.01 16.66", "C -2.85 -3.59 16.82", "C -2.75 -3.08 18.26", "C -3.20 -1.63 18.40", "C -3.05 -1.11 19.83", "C -3.45 0.35 20.01", "C -3.32 0.84 21.45", "C -3.75 2.30 21.63", "H -2.90 -5.76 17.13", "H -1.25 -5.04 17.11", "H -2.32 -2.90 16.14", "H -3.90 -3.59 16.49", "H -1.70 -3.17 18.60", "H -3.35 -3.72 18.93", "H -4.25 -1.53 18.07", "H -2.60 -0.99 17.72", "H -3.67 -1.74 20.51", "H -2.00 -1.24 20.16", "H -2.82 0.99 19.35", "H -4.49 0.50 19.67", "H -3.93 0.20 22.11", "H -2.27 0.72 21.78", "H -4.80 2.45 21.33", "H -3.13 2.97 21.01", "H -3.65 2.63 22.68", "O -7.50 -0.50 14.60", "C -7.28 -1.21 15.69", "O -6.56 -2.22 15.76", "C -7.98 -0.63 16.90", "C -7.38 0.72 17.33", "C -8.34 1.53 18.20", "C -7.72 2.82 18.73", "C -8.70 3.66 19.55", "C -8.08 4.93 20.14", "C -9.09 5.82 20.86", "C -8.47 7.10 21.42", "H -9.04 -0.48 16.61", "H -7.95 -1.36 17.72", "H -6.43 0.53 17.88", "H -7.10 1.31 16.44", "H -8.70 0.91 19.05", "H -9.24 1.78 17.60", "H -7.35 3.43 17.89", "H -6.84 2.57 19.36", "H -9.56 3.93 18.91", "H -9.13 3.04 20.37", "H -7.27 4.65 20.84", "H -7.60 5.50 19.33", "H -9.91 6.08 20.16", "H -9.57 5.25 21.68", "H -8.00 7.69 20.62", "H -7.68 6.86 22.16", "H -9.22 7.74 21.91", "H -5.75 -3.04 14.66", "H 0.55 -0.79 14.46"]}, "run_times": ["rev-vdW-DF2 relaxation of a molecule in VASP, with the learned potential PET-MAD-S choosing the steps, 2 runs (29 atoms): 282 to 550 s each on 32 vCPUs (AMD EPYC, Intel Xeon).", "single points of a molecule in VASP, in rev-vdW-DF2, optB88-vdW, BEEF-vdW (29 atoms): 417 s on 32 vCPUs (AMD EPYC).", "single points of a molecule in VASP, in r²SCAN+rVV10 (29 atoms): 352 s on 32 vCPUs (AMD EPYC).", "search over packings with the learned potential PET-MAD-S and D3, 12 runs (70 to 130 atoms): 817 to 1,922 s each on 32 vCPUs (AMD EPYC, Intel Xeon).", "rev-vdW-DF2 relaxation in VASP, with the learned potential PET-MAD-S choosing the steps, 12 runs (72 to 130 atoms): 635 to 1,329 s each on 32 vCPUs (AMD EPYC, Intel Xeon).", "rev-vdW-DF2 relaxation in VASP, with the learned potential PET-MAD-S choosing the steps, 4 runs (48 atoms): 680 to 833 s each on 16 vCPUs (AMD EPYC).", "single points in VASP, in rev-vdW-DF2, optB88-vdW, BEEF-vdW, 4 runs (72 to 130 atoms): 837 to 1,565 s each on 32 vCPUs (AMD EPYC, Intel Xeon).", "single points in VASP, in r²SCAN+rVV10, 5 runs (48 to 130 atoms): 1,171 to 3,302 s each on 32 vCPUs (AMD EPYC, Intel Xeon).", "single points in VASP, in rev-vdW-DF2, with spin, 3 runs (77 to 130 atoms): 559 to 1,083 s each on 32 vCPUs (AMD EPYC).", "single points in VASP, in rev-vdW-DF2, optB88-vdW, BEEF-vdW (48 atoms): 855 s on 16 vCPUs (Intel Xeon).", "search over packings with the learned potential PET-MAD-S and D3, 6 runs (59 to 77 atoms): 271 to 513 s each on 16 vCPUs (AMD EPYC, Intel Xeon)."]}